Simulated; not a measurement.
{"property": "local vibrational modes of a defect", "host": "α-Al₂O₃", "formula": "Al2O3", "defect": "C on a site of O", "symbol": "C_O", "charge": "-2", "space_group_of_the_host": "R-3c", "series": ["Local modes of an atom on a site of O in α-Al₂O₃", "Local modes of C_O in α-Al₂O₃, by charge", "Local modes of C_O(-2) across hosts"], "method": "Every value is calculated by DFT, and not measured, in the plane-wave PAW program VASP 6.6.1, and is in the meta-GGA r²SCAN unless it's under another method's name. The cell has 80 sites, on the lattice of r²SCAN in our DFT code, with one mean-value k-point, a cutoff of 500 eV and the PAW files Al, C_GW_new and O_GW_new. Its charge has a uniform background, and its forces no correction for that. Each run began with a rough one in PBEsol, from neutral atoms, whose mismatch in charge can set off a BRMIX warning there. The form and spin that it starts from were the lowest at this charge in HSE06, in a search of many sites, shapes and spins in our DFT code, on an earlier build, in which this charge is stable for some Fermi levels. That leaves out states whose carrier spreads into the host's bands. Such a search misses a lower form in about 4% of cases. r²SCAN relaxed that start, and moved the light atom (C#1) by ±0.02 Å along three axes. The other force constants began as the perfect supercell's in r²SCAN, with guessed springs for new bonds. Those that a local mode needs were then calculated, by further moves along it, until at least 95% of it lay along calculated moves. That analysis is by our own code. To compare methods, the screened hybrid HSE06 and the GGAs PBEsol and RPBE were each set to relax the defect in that cell, and to move it there along the highest of those modes, up to three (only the highest of a degenerate set), allowing for a small change in their shape. All keep that one lattice. Each method's own would change its values. There is no dispersion term, spin–orbit coupling, temperature or zero-point expansion of the lattice.", "lab_check": "For modes of heavier atoms, r²SCAN passed a check against 45 measured lines in semiconductors, with none in an oxide. It found no mode for one. Its harmonic values of the rest were 2.0% off on average and 9% at worst, and its changes between defects in one host were 8% off, with the right sign in 269 of the 270 that were over 3%. HSE06 was about 2% off, and PBEsol and RPBE 3 to 4% too low. Over both H and heavier atoms, 45 isotope shifts were 4.6% off. Most of the measured lines were read in abstracts, reviews and tables, and no mode in a gap of the host's bands was among them.", "known_error": "In 95 defects in oxides, nitrides and other crystals with wide gaps, a cell of about twice this size changed local modes by 0.5% on average and 2.6% at most, but for one that relaxed otherwise. A 2×2×2 k-mesh changed those of about 120 defects by 0.2% on average and 3% at most. Harder PAW files at 950 eV changed 115 defects' modes by 0.5% on average and 7% at most. Moving every atom changed three defects' by at most 0.2%. A mode near a band's edge can count as local in one cell and not in another, and one can be missed if it's weakly localised, above all in a gap, or if it lies mostly on a displaced neighbour. Under 1,000 cm⁻¹ HSE06's values, which come from its forces, are now and then rough. ", "definitions": "A local mode here lies outside the perfect crystal's phonon bands (over 1% above their top, or in a gap and 2.5% clear of them), and has at least 30% of its kinetic energy on the light atoms and their neighbours. The defect's other atoms may have modes of their own, which are given apart, and only where they were calculated and lie over 2% above the bands. The point group is that of the atoms within about 3 Å of the defect, to 0.05 Å. Modes that it makes degenerate are given as one, at their mean, since the cell's shape and its k-points can split them, and can lower the point group too. Wavenumbers are harmonic unless they're called anharmonic, and are for each element's commonest isotope. Whether a mode shows in infrared absorption or Raman scattering isn't calculated. A light atom's force constants and own wavenumbers are with every other atom held, along its three principal axes, and aren't lines of a spectrum. Its quartiles are those of the wavenumbers among which its kinetic energy along that axis is shared once all atoms move. Inside the host's bands these are rough, since they rest mostly on the perfect crystal's force constants, and are no sharp lines. A small v is a vacancy.", "structure_in_r²SCAN": {"shape": "One Al lies between the sites, with 5 O at 1.79 to 2.33 Å and 1 C at 1.97 Å. One C lies on a 4-fold site of O, with 5 Al at 1.87 to 2.01 Å. A 6-fold site of Al is empty, 1.48 Å from the Al and 3.27 Å from the C. Those two atoms are 1.97 Å apart.", "point_group": "C1", "atoms_Å": {"C#1": "0.000 0.000 0.000", "Al#2": "-0.655 1.359 1.110", "Al#3": "1.763 0.002 -0.674", "Al#4": "-0.616 -1.402 -1.197", "Al#5": "-0.587 1.226 -1.430", "Al#6": "-0.672 -1.300 1.374"}, "largest_force_left_eV/Å": 0.005}, "electrons_in_r²SCAN": {"net_spin_μB": 0, "least_gap_within_one_spin_at_the_k_point_eV": 5.5, "energies_of_other_net_spins_above_it_unrelaxed_eV": {"2 μB": 5.92}}, "top_of_the_host's_phonon_bands_in_r²SCAN": "877 cm⁻¹, from the force constants of a perfect cell of 190 sites. Those lack the long-range field of the longest longitudinal optical waves, which may lie higher, or in a gap. Without that field a gap among the optical bands can also close, and a mode in it then isn't listed.", "local_modes": [{"r²SCAN_wavenumber_cm⁻¹": 1016, "degeneracy": 1, "lies": "16% above the host's phonon bands", "shares_of_its_kinetic_energy": {"C#1": 0.81, "Al#2": 0.06, "Al#3": 0.03}, "moves_for_a_longest_of_1": {"C#1": "0.52 -0.48 -0.71", "Al#2": "-0.07 0.12 0.12", "Al#3": "-0.12 0.02 0.06", "Al#4": "0.00 0.06 0.05"}, "changes_of_bonds_with_those_moves": {"C#1–Al#2": 1.13, "C#1–Al#3": -0.87, "C#1–Al#4": -0.69, "C#1–Al#6": 0.38}, "direction_of_C#1's_move": "45° from the c axis", "isotopes_in_r²SCAN": [{"change": "¹³C in place of ¹²C at C#1", "wavenumber_cm⁻¹": 984, "shift_cm⁻¹": -32.1}], "by_method_cm⁻¹": {"r²SCAN": 1016, "HSE06": 1012, "PBEsol": 998, "RPBE": 1009}, "methods'_range_as_%_of_their_mean": 1.8}, {"r²SCAN_wavenumber_cm⁻¹": 916, "degeneracy": 1, "lies": "4% above the host's phonon bands, but so near them that the longest longitudinal optical waves, which the cell lacks, may reach it", "shares_of_its_kinetic_energy": {"C#1": 0.68, "Al#3": 0.04, "Al#2": 0.02}, "moves_for_a_longest_of_1": {"C#1": "0.60 0.79 -0.12", "Al#2": "0.00 -0.10 -0.06", "Al#3": "-0.15 -0.04 0.07", "Al#4": "-0.05 -0.08 -0.02", "Al#5": "-0.03 -0.08 0.04", "Al#6": "-0.03 -0.05 0.01"}, "changes_of_bonds_with_those_moves": {"C#1–Al#2": -0.4, "C#1–Al#3": -0.77, "C#1–Al#4": 0.77, "C#1–Al#5": -0.47, "C#1–Al#6": 0.85}, "direction_of_C#1's_move": "83° from the c axis", "isotopes_in_r²SCAN": [{"change": "¹³C in place of ¹²C at C#1", "wavenumber_cm⁻¹": 894, "shift_cm⁻¹": -22.5}], "by_method_cm⁻¹": {"r²SCAN": 916, "HSE06": 912, "PBEsol": 894, "RPBE": 904}, "methods'_range_as_%_of_their_mean": 2.4}], "light_atoms_in_r²SCAN": [{"atom": "C#1", "neighbours_Å": {"Al#2": 1.873, "Al#3": 1.887, "Al#4": 1.944, "Al#5": 1.973, "Al#6": 2.007}, "principal_axes": [{"axis": "0.52 -0.47 -0.72", "force_constant_eV/Å²": 39.3, "own_wavenumber_cm⁻¹": 944, "quartiles_cm⁻¹": [1020, 1020, 1020]}, {"axis": "-0.55 -0.83 0.14", "force_constant_eV/Å²": 30.7, "own_wavenumber_cm⁻¹": 834, "quartiles_cm⁻¹": [810, 920, 920]}, {"axis": "0.66 -0.32 0.68", "force_constant_eV/Å²": 23.2, "own_wavenumber_cm⁻¹": 725, "quartiles_cm⁻¹": [650, 760, 830]}]}], "bonds_by_method_Å": {"mean from C#1 to Al#2, Al#3 and Al#4": {"r²SCAN": 1.901, "HSE06": 1.903, "PBEsol": 1.903, "RPBE": 1.899}}, "host_crystal": {"primitive_cell_Å": ["-4.7596 0.0000 0.0000", "2.3798 -4.1219 0.0000", "-2.3798 1.3740 4.3321"], "supercell_matrices": {"80 sites": [[-2, -2, 0], [-2, 0, 0], [0, 0, -2]]}}, "run_times": ["r²SCAN relaxation, force constants and local modes, in VASP, in the small cell (80 atoms): 1,108 s on 16 vCPUs (AMD EPYC).", "HSE06 relaxation and displacements, in VASP, in the small cell (80 atoms): 1,300 s on 16 vCPUs (Intel Xeon).", "PBEsol relaxation and displacements, in VASP, in the small cell (80 atoms): 250 s on 16 vCPUs (AMD EPYC).", "RPBE relaxation and displacements, in VASP, in the small cell (80 atoms): 229 s on 16 vCPUs (AMD EPYC).", "r²SCAN single point at another spin, in VASP, in the small cell (80 atoms): 75 s on 16 vCPUs (AMD EPYC)."]}